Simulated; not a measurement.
{"formula": "Rb3BO3", "space_group": "P2_1/c", "property": "Bader charges", "method": {"name": "r²SCAN, with Bader's analysis of the density", "program": "our DFT code", "known_error": "In our tests on over 100 crystals, our DFT code's and VASP's mean charges of an element differed by 0.01 e in the median, and by about 0.3 e at most, in perchlorates, where our DFT code's match a calculation with all the electrons."}, "notes": ["A Bader charge is not an oxidation state: in a salt it's usually smaller, and in an alloy it also counts how the atoms share the space.", "Our own script averages the atoms' charges, and gives any maximum of the density on a bond between two like atoms of a non-metal or metalloid to those atoms.", "The remaining notes are on the crystal's structure and ground state.", "The gap in r²SCAN is typically 20 to 30% too narrow, by our tests."], "values": {"mean_charges_e": {"Rb": 0.83, "B": 2.36, "O": -1.62}, "mean_basin_volumes_Å3": {"Rb": 25.5, "B": 1.8, "O": 18.6}}, "structure": {"cell": {"a": 6.726, "b": 9.437, "c": 10.744, "beta": 127.91}, "sites": [["Rb", "4e", 0.1517, 0.2202, 0.3013], ["Rb", "4e", 0.2708, 0.6046, 0.065], ["Rb", "4e", 0.2909, 0.0027, 0.0456], ["B", "4e", 0.4118, 0.681, 0.8379], ["O", "4e", 0.2478, 0.5656, 0.7788], ["O", "4e", 0.3687, 0.7038, 0.3993], ["O", "4e", 0.3807, 0.1819, 0.6624]], "relaxed_in": "r²SCAN", "starting_structure": "a guess, made by putting other elements into another crystal's structure, and relaxing or resizing it with learned potentials"}, "ground_state": {"method": "r²SCAN", "program": "our DFT code", "energy_above_hull_meV_per_atom": 0, "magnetic_order": "none"}, "run_times": {"this_property": ["Our DFT code, r²SCAN single point with Bader charges (28 atoms, 72 k-points): 22 s on 16 vCPUs (Intel Xeon)."]}}